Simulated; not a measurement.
{"material": "Pnma HfSi(110) on I4/mmm Ba₂ZrO₄(001)", "family": "metals on semiconductors and insulators", "design": {"substrate": "Ba2ZrO4", "film": "HfSi", "fit": 1}, "method": "One abrupt interface between two stoichiometric slabs in vacuum, at 0 K, with the film strained to the substrate. Indices are on the axes of each space group's standard setting. Each crystal was relaxed beforehand in r²SCAN+rVV10 in VASP. The learned potential PET-MAD ranked its faces and endings, and with D3 chose the arrangement, and but for magnetic metals and some other magnets set the film's thinning and inner displacements and each slab's far face, which DFT holds as they are. r²SCAN+rVV10 in our DFT code (PAW, 480 eV, dipole correction) relaxed up to 6 Å on each side of the interface, and the same atoms of each slab alone, for up to three pairs of endings. The values are those of the pair with the highest work of separation less the cost of its two cuts, which is the potential's less what the bare slabs gain in DFT. Band edges are those of the unstrained bulk crystals in HSE06, plus any spin–orbit shift from r²SCAN in VASP, lined up by the atoms' potentials in each slab's middle, and followed to the interface along any field there.", "check_against_measurements": {"summary": "The barriers were compared with published measurements on 249 pairs, whatever face was measured and with a pair's two barriers related by its measured gap, and were 0.45 eV off for electrons and 0.53 for holes (root mean square), with the largest misses on wide gaps. Their differences between two substrates under one metal beat predicting none, though for electrons only narrowly without the gaps of over 5 eV, but those between two metals on one substrate didn't: they were 0.44 eV off against 0.38, though 70% of those measured at 0.2 eV or more had the right sign. The works were compared with those of 62 pairs, mostly from liquid drops on ceramics or glass and then raised by 28% (the median by which the solid metals' calculated surface energies exceed their liquids' measured surface tensions), and were 0.76 J/m² too high on average, most of all on nitrides, SiC and diamond, and their differences were worse than predicting none (1.04 against 0.54 J/m²). The dipole is unchecked. Where two metals' barriers were calculated to differ by 0.65 eV or more, the measured difference was typically a third of that, so a ranking of metals is the calculation's, and may not hold in real contacts. The 25 electron barriers that were calculated at 0.6 eV or less, with 1.5 eV or more for holes, were 0.5 eV too low on average. About a fifth of the library was added after this comparison: most of its magnets, ordered alloys and semimetals, every crystal of over 24 atoms, and those with Pr, Nd or a noble gas. Eleven electron barriers with those metals, seven of them Cr's, were then 0.77 eV off, or 0.43 without Cr on BN, which was 2.2 eV too low. Three more were stopped unfinished.", "properties": {"electron barrier": {"bar": "missed, with an error in a change of substrate of 0.63 eV, against a bar of 0.40 and 1.31 for predicting no change", "least_change_taken_as_resolved": "0.65 eV"}, "hole barrier": {"bar": "missed, with an error in a change of substrate of 0.80 eV, against a bar of 0.40 and 1.71 for predicting no change", "least_change_taken_as_resolved": "0.8 eV"}}, "failed": {"a barrier's change between two metals on one substrate": "an error of 0.44 eV, against a bar of 0.40 and 0.38 for predicting no change", "work of separation": "an error in a change of 1.04 J/m², against a bar of 0.45 and 0.54 for predicting no change"}}, "known_limit": "Against measurements of liquid metals on crystals with a gap, this method's works of separation did worse than predicting no change. They are those of ideal, clean faces, and can be many times the measured ones, above all on diamond, SiC and nitrides. Our DFT code often warns that a k-mesh, which is shifted off Γ, lacks the crystal's symmetry. For 107 bulk crystals with that warning, the HSE06 gaps were within 0.1 eV of VASP's. Its effect on the slabs is untested.", "warnings": ["Nothing tests how far the two crystals would react in time, or whether this interface could be grown. Other faces, endings or oxygen contents can give very different values."], "caution": "Some of these results are doubtful; see the notes after them.", "substrate": {"formula": "Ba2ZrO4", "space_group": "I4/mmm", "lattice_lengths_A": [4.182, 4.182, 13.431], "face": "(001)", "cells_in_the_ending": 1, "outer_planes_before_relaxing": "BaO, ZrO₂ at 2.1 Å", "on_the_relaxed_bare_face": "each element's outermost atom lies at a depth of 0.0 Å for O, 0.1 Å for Ba and 2.1 Å for Zr", "hse06_gap_eV": 4.61, "r2scan_rvv10_gap_without_spin_orbit_coupling_eV": 3.61, "spin_orbit_coupling_included": true, "bare_ionisation_energy_eV": 4.76, "bare_electron_affinity_eV": 0.15}, "film": {"formula": "HfSi", "space_group": "Pnma", "lattice_lengths_A": [6.853, 3.761, 5.218], "face": "(110)", "cells_in_the_ending": 1, "outer_planes_before_relaxing": "Hf, Si₂ at 0.6 Å, Hf at 1.2 Å, Hf at 1.6 Å", "on_the_relaxed_bare_face": "each element's outermost atom lies at a depth of 0.0 Å for Hf and 0.1 Å for Si", "note": "The lattice lengths are the unstrained crystal's, and the bare levels the strained film's.", "bare_work_function_eV": 3.74}, "fit": "3 cells of HfSi(110) on 7 of Ba₂ZrO₄(001), with [1-11] along [2-10], in 122.4 Å² and 231 atoms; the film is strained by +4.6% and −4.4% in the plane and +0.4% along its normal", "values": {"electron_barrier_eV": 0.81, "hole_barrier_eV": 3.8, "work_of_separation_J_per_m2": 1.29, "shortest_distance_across_A": 1.97, "interface_dipole_eV": 2.79}, "standard_errors": {}, "definitions": {"electron_barrier_eV": "The substrate's conduction edge less the Fermi level.", "hole_barrier_eV": "The Fermi level less the substrate's valence edge.", "work_of_separation_J_per_m2": "The energy to part the interface into two relaxed slabs, with the film still strained.", "shortest_distance_across_A": "The shortest distance between an atom of the substrate and one of the film.", "interface_dipole_eV": "How far joining raises the film's levels against the substrate's, from where a common vacuum level puts them."}, "search": ["the learned potential PET-MAD, with D3's dispersion, relaxed 32 placings of 2 pairs of endings, and has a work of separation of 1.38 J/m² for this one", "Ba₂ZrO₄ ends, before relaxing and in one cell of its face, in BaO, ZrO₂ at 2.1 Å", "HfSi ends, before relaxing and in one cell of its face, in Hf, Si₂ at 0.6 Å, Hf at 1.2 Å, Hf at 1.6 Å"], "other_endings": ["in the same DFT with HfSi ending in Si, Hf at 0.4 Å, Hf at 0.9 Å, Si₂ at 1.5 Å (the cut goes through a plane of Si₂, and leaves it partly filled, with Si), which ranks 0.33 J/m² behind: electron barrier 0.51 eV, hole barrier 4.10 eV, dipole +3.45 eV and work of separation 0.98 J/m², with a bare work function of 4.11 eV for HfSi and Hf–O nearest across (its joined cell's furthest atom, of O, moved 1.86 Å; less sure, for a field in a slab, a rearranged joined cell, the start of a reaction or of mixing and an unsettled relaxation)"], "bonding": "shortest distance across 1.97 Å (Hf–O, the film's atom first); contacts within 1.17 times their covalent radii and 0.7 Å of both atoms' shortest: Hf–O 2.5 per nm² at 1.97–2.03 Å, Si–Ba 4.9 per nm² at 3.17–3.57 Å, Hf–Ba 1.6 per nm² at 3.96–4.05 Å", "structure": {"cell_A": [[4.182, 8.363, 0.0], [-12.545, 4.182, 0.0], [0.0, 0.0, 44.8]], "symbols": "O Ba Zr O O Ba O O Ba Zr O O Ba O O Ba Zr O O Ba O O Ba Zr O O Ba O O Ba Zr O O Ba O O Ba Zr O O Ba O O Ba Zr O O Ba O O Ba Zr O O Ba O O Ba Zr O O Ba O O Ba Zr O O Ba O O Ba Zr O O Ba O O Ba Zr O O Ba O O Ba Zr O O Ba O O Ba Zr O O Ba O O Ba Zr O O Ba O O Ba Zr O O Ba O O Ba Zr O O Ba O O Ba Zr O O Ba O O Ba Zr O O Ba O O Ba Zr O O Ba O O Ba Zr O O Ba O Hf Si Si Hf Hf Si Si Hf Hf Si Si Hf Hf Si Si Hf Hf Si Si Hf Hf Si Si Hf Hf Si Si Hf Hf Si Si Hf Hf Si Si Hf Hf Si Si Hf Hf Si Si Hf Hf Si Si Hf Hf Si Si Hf Hf Si Si Hf Hf Si Si Hf Hf Si Si Hf Hf Si Si Hf Hf Si Si Hf Hf Si Si Hf Hf Si Si Hf Hf Si Si Hf", "substrate_atoms": 147, "positions_from_the_learned_potential_A": [[-8.37, 4.19, 6.95], [-6.27, 6.28, 7.07], [-8.37, 4.18, 9.02], [-6.28, 4.18, 9.02], [-8.37, 6.27, 9.02], [-6.28, 6.27, 11.03], [-8.37, 4.19, 11.17], [-6.27, 6.27, 13.63], [-8.36, 4.18, 13.77], [-6.27, 6.27, 15.75], [-8.36, 6.27, 15.75], [-6.27, 4.18, 15.75], [-8.36, 4.18, 17.73], [-6.27, 6.27, 17.87], [-8.51, 4.09, 20.3], [-6.28, 6.26, 20.45], [-8.33, 4.15, 22.44], [-6.27, 4.17, 22.17], [-8.35, 6.29, 22.31], [-6.28, 6.18, 24.51], [-8.17, 4.37, 24.43], [-8.37, 8.37, 6.95], [-6.27, 10.46, 7.07], [-8.37, 8.37, 9.02], [-6.28, 8.36, 9.02], [-8.37, 10.46, 9.02], [-6.28, 10.45, 11.03], [-8.37, 8.37, 11.17], [-6.27, 10.45, 13.63], [-8.36, 8.36, 13.77], [-6.27, 10.45, 15.75], [-8.36, 10.45, 15.75], [-6.27, 8.36, 15.75], [-8.36, 8.36, 17.73], [-6.27, 10.45, 17.87], [-8.48, 8.49, 20.35], [-6.28, 10.49, 20.46], [-8.36, 8.37, 22.49], [-6.25, 8.37, 22.45], [-8.37, 10.51, 22.58], [-6.23, 10.31, 24.42], [-8.36, 8.37, 24.5], [-4.19, 4.19, 6.95], [-2.09, 6.28, 7.07], [-4.18, 4.18, 9.02], [-2.1, 4.18, 9.02], [-4.19, 6.27, 9.02], [-2.09, 6.27, 11.03], [-4.19, 4.19, 11.17], [-2.09, 6.27, 13.63], [-4.18, 4.18, 13.77], [-2.09, 6.27, 15.75], [-4.18, 6.27, 15.75], [-2.09, 4.18, 15.75], [-4.18, 4.18, 17.73], [-2.09, 6.27, 17.87], [-4.05, 4.26, 20.28], [-2.08, 6.24, 20.45], [-4.2, 4.16, 22.42], [-2.08, 4.16, 22.49], [-4.21, 6.3, 22.5], [-2.19, 6.38, 24.41], [-4.4, 4.09, 24.41], [-4.19, 8.37, 6.95], [-6.27, 2.09, 7.07], [-4.18, 8.37, 9.02], [-2.1, 8.36, 9.02], [-4.19, 10.46, 9.02], [-2.09, 10.45, 11.03], [-4.19, 8.37, 11.17], [-2.09, 10.45, 13.63], [-4.18, 8.36, 13.77], [-2.09, 10.45, 15.75], [-4.18, 10.45, 15.75], [-2.09, 8.36, 15.75], [-4.18, 8.36, 17.73], [-2.09, 10.45, 17.87], [-4.22, 8.39, 20.36], [-2.06, 10.44, 20.46], [-4.17, 8.36, 22.34], [-2.11, 8.29, 22.36], [-4.15, 10.41, 22.57], [-6.21, 2.21, 24.77], [-4.24, 8.33, 24.99], [-0.01, 0.0, 6.95], [-10.45, 6.28, 7.07], [-0.0, 0.0, 9.02], [-10.46, 4.18, 9.02], [-0.01, 2.09, 9.02], [-10.46, 6.27, 11.03], [-0.01, 0.01, 11.17], [-10.45, 6.27, 13.63], [0.0, 0.0, 13.77], [-10.45, 6.27, 15.75], [-0.0, 2.09, 15.75], [-10.45, 4.18, 15.75], [0.0, 0.0, 17.73], [-10.45, 6.27, 17.87], [-0.07, 0.13, 20.53], [-10.37, 6.26, 20.47], [-12.5, 4.23, 22.53], [-10.44, 4.19, 22.49], [0.0, 2.1, 22.9], [-10.12, 6.24, 24.55], [-11.89, 4.08, 25.05], [-0.01, 4.19, 6.95], [2.09, 6.28, 7.07], [-0.0, 4.18, 9.02], [2.09, 4.18, 9.02], [-0.01, 6.27, 9.02], [2.09, 6.27, 11.03], [-0.01, 4.19, 11.17], [2.09, 6.27, 13.63], [-0.0, 4.18, 13.77], [2.09, 6.27, 15.75], [-0.0, 6.27, 15.75], [2.09, 4.18, 15.75], [-0.0, 4.18, 17.73], [2.09, 6.27, 17.87], [0.04, 4.09, 20.47], [2.11, 6.29, 20.52], [-0.03, 4.14, 22.44], [2.04, 4.16, 22.67], [0.03, 6.19, 22.7], [2.19, 6.16, 24.64], [-0.85, 4.3, 25.27], [-0.01, 8.37, 6.95], [-2.09, 2.09, 7.07], [-0.0, 8.37, 9.02], [2.09, 8.36, 9.02], [-4.19, 2.09, 9.02], [-2.09, 2.09, 11.03], [-0.01, 8.37, 11.17], [-2.09, 2.09, 13.63], [-0.0, 8.36, 13.77], [-2.09, 2.09, 15.75], [-4.18, 2.09, 15.75], [2.09, 8.36, 15.75], [-0.0, 8.36, 17.73], [-2.09, 2.09, 17.87], [0.16, 8.21, 20.38], [-2.17, 2.06, 20.46], [0.01, 8.34, 22.57], [2.15, 8.32, 22.82], [-4.14, 2.06, 22.29], [-2.33, 2.09, 24.55], [-0.24, 8.58, 24.51], [-1.87, 6.92, 37.85], [-4.09, 8.48, 37.73], [0.26, 8.39, 37.5], [-1.87, 9.91, 36.83], [-2.63, 2.2, 36.43], [-4.74, 3.78, 36.14], [-3.11, 7.65, 35.69], [-5.29, 9.32, 35.27], [-0.48, 7.86, 34.84], [-2.69, 9.54, 34.32], [-2.42, 0.88, 34.11], [-4.52, 2.45, 33.67], [-3.94, 7.25, 33.16], [-6.05, 8.81, 32.74], [-1.59, 8.54, 32.47], [-3.81, 10.21, 31.96], [1.01, 8.74, 31.56], [-5.35, 2.05, 31.09], [-3.72, 5.98, 30.85], [-5.83, 7.52, 30.37], [-2.42, 8.17, 29.91], [-4.55, 9.69, 29.39], [-0.1, 9.45, 29.08], [-6.46, 2.73, 28.76], [-4.43, 5.45, 28.37], [-3.78, 2.96, 27.68], [-2.12, 6.85, 27.57], [-4.33, 8.36, 26.98], [-4.66, 11.1, 37.85], [-11.06, 4.3, 37.73], [-6.71, 4.2, 37.5], [-8.84, 5.73, 36.83], [-5.41, 6.38, 36.43], [-7.53, 7.96, 36.14], [-10.08, 3.47, 35.69], [0.28, 0.95, 35.27], [-7.45, 3.67, 34.84], [-9.66, 5.36, 34.32], [-5.21, 5.06, 34.11], [-7.31, 6.63, 33.67], [-6.73, 11.43, 33.16], [-0.48, 0.44, 32.74], [-8.56, 4.35, 32.46], [-10.76, 6.03, 31.99], [-5.96, 4.56, 31.55], [-8.13, 6.23, 31.08], [-6.5, 10.15, 30.83], [-8.63, 11.68, 30.39], [-9.37, 3.96, 29.88], [-11.49, 5.48, 29.44], [-7.07, 5.25, 29.06], [-9.24, 6.9, 28.76], [-7.26, 9.63, 28.37], [-6.63, 7.14, 27.7], [-4.96, 11.02, 27.45], [-11.57, 4.12, 26.99], [0.91, 2.74, 37.85], [-1.3, 4.3, 37.73], [-9.5, 8.39, 37.5], [0.91, 5.73, 36.83], [-8.2, 10.56, 36.43], [2.23, 7.96, 36.14], [-0.33, 3.47, 35.69], [-2.5, 5.14, 35.27], [-10.24, 7.86, 34.84], [0.1, 5.36, 34.32], [-8.0, 9.24, 34.11], [2.44, 6.63, 33.67], [-1.15, 3.07, 33.16], [-3.27, 4.62, 32.74], [1.2, 4.34, 32.47], [-1.01, 6.04, 32.0], [-8.74, 8.73, 31.56], [1.61, 6.23, 31.11], [-0.91, 1.79, 30.86], [-3.04, 3.33, 30.39], [0.38, 3.95, 29.9], [-1.77, 5.52, 29.49], [-9.88, 9.4, 29.12], [0.46, 6.9, 28.8], [-1.64, 1.29, 28.42], [2.99, 7.1, 27.75], [0.74, 2.59, 27.52], [-1.35, 4.26, 27.15]], "relaxed_positions_A": [[-8.37, 4.19, 6.95], [-6.27, 6.28, 7.07], [-8.37, 4.18, 9.02], [-6.28, 4.18, 9.02], [-8.37, 6.27, 9.02], [-6.28, 6.27, 11.03], [-8.37, 4.19, 11.17], [-6.27, 6.27, 13.63], [-8.36, 4.18, 13.77], [-6.27, 6.27, 15.75], [-8.36, 6.27, 15.75], [-6.27, 4.18, 15.75], [-8.36, 4.18, 17.73], [-6.27, 6.27, 17.87], [-8.49, 4.11, 20.27], [-6.27, 6.26, 20.47], [-8.32, 4.16, 22.43], [-6.27, 4.16, 22.18], [-8.35, 6.29, 22.3], [-6.24, 6.15, 24.54], [-8.17, 4.37, 24.41], [-8.37, 8.37, 6.95], [-6.27, 10.46, 7.07], [-8.37, 8.37, 9.02], [-6.28, 8.36, 9.02], [-8.37, 10.46, 9.02], [-6.28, 10.45, 11.03], [-8.37, 8.37, 11.17], [-6.27, 10.45, 13.63], [-8.36, 8.36, 13.77], [-6.27, 10.45, 15.75], [-8.36, 10.45, 15.75], [-6.27, 8.36, 15.75], [-8.36, 8.36, 17.73], [-6.27, 10.45, 17.87], [-8.48, 8.51, 20.33], [-6.29, 10.5, 20.49], [-8.36, 8.36, 22.47], [-6.26, 8.37, 22.43], [-8.36, 10.51, 22.55], [-6.25, 10.29, 24.44], [-8.38, 8.38, 24.46], [-4.19, 4.19, 6.95], [-2.09, 6.28, 7.07], [-4.18, 4.18, 9.02], [-2.1, 4.18, 9.02], [-4.19, 6.27, 9.02], [-2.09, 6.27, 11.03], [-4.19, 4.19, 11.17], [-2.09, 6.27, 13.63], [-4.18, 4.18, 13.77], [-2.09, 6.27, 15.75], [-4.18, 6.27, 15.75], [-2.09, 4.18, 15.75], [-4.18, 4.18, 17.73], [-2.09, 6.27, 17.87], [-4.08, 4.29, 20.25], [-2.08, 6.24, 20.48], [-4.2, 4.15, 22.41], [-2.09, 4.17, 22.45], [-4.21, 6.3, 22.49], [-2.17, 6.39, 24.41], [-4.41, 4.08, 24.39], [-4.19, 8.37, 6.95], [-6.27, 2.09, 7.07], [-4.18, 8.37, 9.02], [-2.1, 8.36, 9.02], [-4.19, 10.46, 9.02], [-2.09, 10.45, 11.03], [-4.19, 8.37, 11.17], [-2.09, 10.45, 13.63], [-4.18, 8.36, 13.77], [-2.09, 10.45, 15.75], [-4.18, 10.45, 15.75], [-2.09, 8.36, 15.75], [-4.18, 8.36, 17.73], [-2.09, 10.45, 17.87], [-4.21, 8.39, 20.35], [-2.07, 10.43, 20.48], [-4.18, 8.36, 22.36], [-2.11, 8.32, 22.37], [-4.17, 10.42, 22.54], [-6.22, 2.19, 24.75], [-4.23, 8.35, 24.94], [-0.01, 0.0, 6.95], [-10.45, 6.28, 7.07], [-0.0, 0.0, 9.02], [-10.46, 4.18, 9.02], [-0.01, 2.09, 9.02], [-10.46, 6.27, 11.03], [-0.01, 0.01, 11.17], [-10.45, 6.27, 13.63], [0.0, 0.0, 13.77], [-10.45, 6.27, 15.75], [0.0, 2.09, 15.75], [-10.45, 4.18, 15.75], [0.0, 0.0, 17.73], [-10.45, 6.27, 17.87], [-0.04, 0.13, 20.51], [-10.41, 6.26, 20.5], [-12.49, 4.22, 22.57], [-10.43, 4.2, 22.47], [-0.0, 2.11, 22.85], [-10.12, 6.24, 24.55], [-11.98, 4.08, 24.96], [-0.01, 4.19, 6.95], [2.09, 6.28, 7.07], [-0.0, 4.18, 9.02], [2.09, 4.18, 9.02], [-0.01, 6.27, 9.02], [2.09, 6.27, 11.03], [-0.01, 4.19, 11.17], [2.09, 6.27, 13.63], [0.0, 4.18, 13.77], [2.09, 6.27, 15.75], [0.0, 6.27, 15.75], [2.09, 4.18, 15.75], [0.0, 4.18, 17.73], [2.09, 6.27, 17.87], [0.02, 4.1, 20.45], [2.11, 6.3, 20.56], [-0.03, 4.15, 22.45], [2.04, 4.16, 22.63], [0.03, 6.21, 22.65], [2.21, 6.16, 24.67], [-0.82, 4.33, 25.22], [-0.01, 8.37, 6.95], [-2.09, 2.09, 7.07], [-0.0, 8.37, 9.02], [2.09, 8.36, 9.02], [-4.19, 2.09, 9.02], [-2.09, 2.09, 11.03], [-0.01, 8.37, 11.17], [-2.09, 2.09, 13.63], [0.0, 8.36, 13.77], [-2.09, 2.09, 15.75], [-4.18, 2.09, 15.75], [2.09, 8.36, 15.75], [0.0, 8.36, 17.73], [-2.09, 2.09, 17.87], [0.14, 8.24, 20.35], [-2.13, 2.04, 20.5], [0.01, 8.35, 22.55], [2.15, 8.33, 22.75], [-4.14, 2.07, 22.26], [-2.31, 2.07, 24.58], [-0.2, 8.61, 24.48], [-1.89, 6.89, 37.86], [-4.11, 8.45, 37.74], [0.24, 8.36, 37.52], [-1.89, 9.88, 36.84], [-2.65, 2.17, 36.45], [-4.76, 3.75, 36.15], [-3.13, 7.62, 35.71], [-5.31, 9.29, 35.29], [-0.5, 7.83, 34.85], [-2.71, 9.51, 34.34], [-2.44, 0.85, 34.13], [-4.54, 2.42, 33.69], [-3.96, 7.22, 33.18], [-6.07, 8.78, 32.75], [-1.59, 8.5, 32.47], [-3.82, 10.17, 31.97], [1.01, 8.75, 31.55], [-5.36, 2.06, 31.09], [-3.72, 5.98, 30.84], [-5.85, 7.51, 30.36], [-2.4, 8.17, 29.89], [-4.56, 9.69, 29.38], [-0.1, 9.44, 29.04], [-6.47, 2.73, 28.75], [-4.4, 5.49, 28.36], [-3.81, 3.0, 27.68], [-2.14, 6.86, 27.54], [-4.35, 8.38, 26.97], [-4.68, 11.07, 37.86], [-11.08, 4.27, 37.74], [-6.73, 4.18, 37.52], [-8.86, 5.7, 36.84], [-5.43, 6.35, 36.45], [-7.55, 7.93, 36.15], [-10.1, 3.44, 35.71], [0.27, 0.93, 35.29], [-7.47, 3.65, 34.85], [-9.68, 5.33, 34.34], [-5.23, 5.03, 34.13], [-7.33, 6.6, 33.69], [-6.74, 11.4, 33.18], [-0.5, 0.41, 32.75], [-8.55, 4.31, 32.46], [-10.77, 5.98, 31.99], [-5.96, 4.56, 31.55], [-8.14, 6.23, 31.08], [-6.5, 10.15, 30.83], [-8.66, 11.67, 30.38], [-9.34, 3.96, 29.87], [-11.5, 5.46, 29.41], [-7.06, 5.23, 29.04], [-9.25, 6.88, 28.75], [-7.24, 9.66, 28.35], [-6.65, 7.17, 27.69], [-4.99, 11.04, 27.42], [-11.61, 4.14, 26.94], [0.89, 2.71, 37.86], [-1.32, 4.27, 37.74], [-9.52, 8.36, 37.52], [0.89, 5.7, 36.84], [-8.22, 10.53, 36.45], [2.21, 7.93, 36.15], [-0.35, 3.44, 35.71], [-2.52, 5.11, 35.29], [-10.26, 7.83, 34.85], [0.08, 5.33, 34.34], [-8.02, 9.22, 34.13], [2.43, 6.6, 33.69], [-1.17, 3.04, 33.18], [-3.29, 4.6, 32.75], [1.2, 4.3, 32.47], [-1.03, 5.99, 32.0], [-8.75, 8.74, 31.56], [1.59, 6.22, 31.11], [-0.91, 1.78, 30.85], [-3.05, 3.33, 30.39], [0.4, 3.94, 29.89], [-1.76, 5.51, 29.47], [-9.88, 9.38, 29.09], [0.46, 6.9, 28.8], [-1.63, 1.31, 28.4], [2.97, 7.12, 27.77], [0.7, 2.59, 27.49], [-1.37, 4.26, 27.11]], "largest_force_eV_per_A": 0.012}, "notes_on_the_results": {"warnings": ["The crystals have begun to react or mix, and the values include that. These atoms have lost at least half of their shortest bonds to their own crystal, and are bonded to the other: 1 O of Ba₂ZrO₄ (from Zr to Hf)."]}, "run_times": ["structure search with the learned potential PET-MAD and D3 (231 atoms): 653 s on 16 vCPUs (AMD EPYC).", "r²SCAN+rVV10 potentials and edges of a bulk crystal in our DFT code (7 atoms): 8 s on 16 vCPUs (AMD EPYC).", "HSE06 band edges of a bulk crystal in our DFT code (7 atoms): 9 s on 16 vCPUs (AMD EPYC).", "r²SCAN+rVV10 relaxation of a slab in our DFT code, 3 runs (231 atoms): 5,473 to 14,390 s each on 16 vCPUs (AMD EPYC).", "r²SCAN+rVV10 relaxation of a slab in our DFT code, 4 runs (84 to 231 atoms): 102 to 977 s each on 16 vCPUs (AMD EPYC).", "r²SCAN+rVV10 single point of a slab in our DFT code (231 atoms): 694 s on 60 vCPUs (Intel Xeon).", "r²SCAN+rVV10 single point of a slab in our DFT code, 3 runs (84 to 147 atoms): 80 to 211 s each on 16 vCPUs (AMD EPYC).", "r²SCAN+rVV10 single point of a slab in our DFT code (231 atoms): 5,357 s on 60 vCPUs (Intel Xeon)."]}